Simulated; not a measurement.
{"reaction": "SiF4 + SiCl(CH3)3 → SiClF3 + SiF(CH3)3", "what": "Exchange of ligands in the gas: F on Si changes places with Cl on the Si of SiCl(CH3)3.", "about": "One reaction of two uncharged molecules in the gas. The first is a precursor for atomic layer or chemical vapour deposition, a fragment of one or the product of its earlier exchanges, and the other a co-reactant, etchant, by-product or radical that it may meet. Such reactions run where doses overlap, and are only analogues of those on a surface. The reaction was listed by rule, so the same pair may react faster in another way, and its molecules may never have been made. Each is taken as a monomer, though some, such as BH3 and many of Al's, dimerise. Formulas show which atoms are joined, and no multiple bonds.", "method": {"program": "PySCF 2.15.1, in Gaussian basis sets with density fitting. Elements beyond Kr have scalar-relativistic core potentials, and lighter ones no relativity.", "search": "The learned potential OrbMol-v2 searched each molecule's shapes, conformers and spins. It sought the path from random guesses with the bonds half made, and by drawing the free molecules together, and followed each saddle down on both sides. Isomers of one complex are taken to interconvert freely.", "structures": "The lowest few forms of each molecule and the lowest path's saddles were relaxed in ωB97X-D3(BJ), in def2-TZVP with def2-SVP on C and H. So were that path's intermediates, and the reactants' complex and the deepest one where the potential binds them by over 34 kJ/mol, in one whole spin. That functional also gave the harmonic vibrations (by finite differences), the dipoles, the Mayer bond orders and the Hirshfeld charges, whose free atoms are spherical, spin-restricted Hartree–Fock ones.", "energies": "Single points on those structures in def2-TZVPD, with no counterpoise correction. ωB97M-V is the main method, and each molecule has the spin that is lowest in it. Open shells are unrestricted, and so is a singlet saddle, pair's complex or molecule with a partly filled d shell, where ωB97X-D3(BJ) finds that lower. Those states were tested for stability only in that functional, from which the others start. The d⁰ molecules of Cr, Ru and Os were tested too, unless a doubt says otherwise, but are taken as open shells only where all four functionals prefer that by 8 kJ/mol or more, since exact exchange favours it. Other singlet molecules are restricted and untested. r²SCAN has no exact exchange, and usually puts barriers too low. Spin–orbit coupling is left out, but for the levels of free O, OH and halogen atoms, which are from separate first-order PBE0 runs in our DFT code.", "CCSD(T)": "On restricted Hartree–Fock orbitals with a frozen core, in def2-TZVPP, plus MP2's change on going to def2-QZVPP. It isn't extrapolated to a complete basis. Transition metals' outer s and p shells, and the d shells of Ga to Br and In to I, are correlated in these valence bases with no counterpoise correction, which overbinds their saddles and complexes (by up to 26 kJ/mol, or 39%, in a few tests in MP2).", "thermal_terms": "Ideal gases at 1 bar, of rigid rotors with unscaled harmonic vibrations, each in one conformer. The entropy of modes under about 100 cm⁻¹ is damped by Grimme's formula. All the methods share these terms.", "rates": "Transition-state theory from the free reactants over each saddle, with Eckart's tunnelling. That is in series with their meeting, as hard spheres 5 Å across, and with the products' parting, by detailed balance with such a meeting (or for a single product, with its falling apart at kT/h). They're forward rates, in the limit of high pressure, with any complex in a steady state. An error of 10 kJ/mol changes one eightfold at 300 °C. The shared entropies' error can be tenfold too, and isn't in the spread."}, "known_errors": ["Against measurements on small molecules, ωB97M-V missed three of our five marks. Its reaction enthalpies are off by 7 kJ/mol on average (8%) in 27 cases with no transition metal, which passed, and by 20 (24%) in 14 with one, which missed. Its 16 rates of abstraction are off threefold on average, which passed. Its 12 other rates are off twentyfold, and their changes between like cases by 106%, which missed. The worst are its only two of transition metals: Ti(NMe2)4 with NH3 is ten million times too slow, for no known reason, and Fe(CO)4 with H2, which changes spin, 20,000 times too fast. Its 20 activation energies are off by 7 kJ/mol (42%), which missed. In that order CCSD(T), which lacks that Ti case, is off by 6%, 16%, elevenfold, eightfold and 21%. Four more cases have no calculated rate. Nearly all the rates are of silanes and germanes, and none is of Mo, W, Ru, Rh or Ir, nor of an exchange between centres, a silylation, an addition to an oxo or a transfer of O.", "In 47 random cases with a rate, most of them small, a separate search from other random starts gave one over ten times higher in 1 (2%), by 300,000 times, and over ten times lower in 2.", "DFT refines only the potential's lowest saddle for a stage, unless that fails. "], "molecules": {"SiF4": {"spin": "singlet", "reacting_bonds": ["Si–F 1.57 Å, order 1.20"], "charges_e": ["Si +0.69"], "dipole_D": 0.0, "symmetry_number": 12}, "SiCl(CH3)3": {"spin": "singlet", "reacting_bonds": ["Si–Cl 2.08 Å, order 1.09"], "charges_e": ["Si +0.39"], "dipole_D": 2.32, "symmetry_number": 3}, "SiClF3": {"spin": "singlet", "reacting_bonds": ["Si–Cl 2.00 Å, order 1.28"], "charges_e": ["Si +0.59"], "dipole_D": 0.63, "symmetry_number": 3}, "SiF(CH3)3": {"spin": "singlet", "reacting_bonds": ["Si–F 1.62 Å, order 1.07"], "charges_e": ["Si +0.45"], "dipole_D": 1.9, "symmetry_number": 3}}, "reaction_enthalpy_at_298_K_kJ_mol": {"ωB97M-V": 13.9, "PW6B95-D3(BJ)": 14.7, "PBE0-D3(BJ)": 16.5, "r²SCAN-D4": 14.3, "CCSD(T)": 18.5, "range": "4.6 kJ/mol, 30% of their mean size", "signs": "agree"}, "of_which_zero_point_kJ_mol": -1.3, "reaction_entropy_at_298_K_J_mol_K": 13.7, "ωB97M-V_reaction_free_energy_at_1_bar_kJ_mol": {"100 °C": 8.8, "200 °C": 7.5, "300 °C": 6.1, "400 °C": 4.7}, "paths": [{"whole_spin": "singlet", "tries": 128, "path": "The lowest found. A lower one may exist.", "stages": [{"saddle_between": "the reactants' complex and the products' complex, by descents on the potential, whose saddle is like this one", "imaginary_mode_cm-1": "191i", "enthalpy_over_the_free_reactants_at_298_K_kJ_mol": {"ωB97M-V": 147.1, "PW6B95-D3(BJ)": 145.7, "PBE0-D3(BJ)": 151.7, "r²SCAN-D4": 147.9, "CCSD(T)": 170.4, "range": "24.7 kJ/mol, 16% of their mean size", "signs": "agree"}, "of_which_zero_point_kJ_mol": 2.6, "entropy_at_298_K_J_mol_K": -159.8, "parting": ["Si–F 1.79 Å, order 0.69", "Si–Cl 2.48 Å, order 0.48"], "forming": ["Si–Cl 2.16 Å, order 0.85", "Si–F 1.98 Å, order 0.43"], "charge_on_the_first_reactants_atoms_e": -0.24, "structure_Å": "F 0.00 0.00 0.00; Si 0.74 -1.16 0.79; F -0.54 -2.09 1.05; F 2.18 -0.10 0.87; F 1.61 -2.21 -0.03; C 3.41 1.86 2.08; H 2.46 2.38 2.27; H 3.66 2.00 1.01; H 4.18 2.33 2.70; Si 3.25 0.07 2.53; C 3.40 0.02 4.40; H 4.39 0.42 4.66; H 3.32 -1.00 4.80; H 2.64 0.66 4.89; C 4.43 -1.19 1.84; H 4.64 -1.01 0.78; H 4.01 -2.20 1.95; H 5.37 -1.16 2.42; Cl 1.07 -1.05 2.93"}]}], "rates": {"°C": [100, 200, 300, 400], "log10_rate_constant_cm3_per_molecule_and_s": {"ωB97M-V": [-35.5, -31.0, -28.1, -26.0], "PW6B95-D3(BJ)": [-35.3, -30.9, -28.0, -25.9], "PBE0-D3(BJ)": [-36.1, -31.5, -28.5, -26.4], "r²SCAN-D4": [-35.6, -31.1, -28.2, -26.1], "CCSD(T)": [-38.7, -33.6, -30.2, -27.8], "range": [3.4, 2.7, 2.2, 1.9]}, "ωB97M-V_log10_chance_per_collision": [-25.9, -21.5, -18.7, -16.6], "ωB97M-V_limited_at_300_°C_by": "a saddle", "ωB97M-V_tunnelling_factor_at_the_highest_saddle": [1.0, 1.0, 1.0, 1.0]}, "run_times": ["search over shapes, conformers and spins, with the learned potential OrbMol-v2, 4 runs (5 to 14 atoms): 18 to 29 s each on 4 vCPUs (AMD EPYC).", "ωB97X-D3(BJ) relaxations and vibrations, and single points in four functionals, in PySCF, 4 runs (5 to 14 atoms): 58 to 279 s each on 8 vCPUs (AMD EPYC, Intel Xeon).", "search for a reaction's path, with the learned potential OrbMol-v2, 2 runs (19 atoms): 312 to 676 s each on 16 vCPUs (AMD EPYC, Intel Xeon).", "ωB97X-D3(BJ) saddle search and vibrations, and single points in four functionals, in PySCF (19 atoms): 838 s on 16 vCPUs (AMD EPYC).", "CCSD(T) in a triple-zeta basis, and MP2 in that and a quadruple-zeta one, in PySCF (19 atoms): 7,659 s on 32 vCPUs (AMD EPYC).", "CCSD(T) in a triple-zeta basis, and MP2 in that and a quadruple-zeta one, in PySCF, 3 runs (5 to 14 atoms): 86 to 721 s each on 8 vCPUs (AMD EPYC).", "CCSD(T) in a triple-zeta basis, and MP2 in that and a quadruple-zeta one, in PySCF (14 atoms): 504 s on 16 vCPUs (AMD EPYC)."]}